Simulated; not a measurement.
{"formula": "PaOI3", "space_group": "C2/m", "property": "Bader charges", "method": {"name": "r²SCAN+rVV10, with Bader's analysis of the density", "program": "our DFT code", "known_error": "In our tests on over 100 crystals, our DFT code's and VASP's mean charges of an element differed by 0.01 e in the median, and by about 0.3 e at most, in perchlorates, where our DFT code's match a calculation with all the electrons."}, "notes": ["A Bader charge is not an oxidation state: in a salt it's usually smaller, and in an alloy it also counts how the atoms share the space.", "Our own script averages the atoms' charges, and gives any maximum of the density on a bond between two like atoms of a non-metal or metalloid to those atoms.", "The values leave out spin–orbit coupling.", "The remaining notes are on the crystal's structure and ground state.", "Few compounds of Pa have been made, so a missing competing phase is likelier than usual.", "Where empty 5f levels set the gap, that in r²SCAN+rVV10 can be far narrower than a hybrid functional's, and we haven't tested it against measurement.", "With spin–orbit coupling a gap in r²SCAN+rVV10 is usually too narrow, so it needn't be nearer the real one than the gap without."], "values": {"mean_charges_e": {"Pa": 2.51, "O": -1.22, "I": -0.43}, "mean_basin_volumes_Å3": {"Pa": 18.4, "O": 12.9, "I": 47.0}}, "structure": {"cell": {"a": 18.827, "b": 4.088, "c": 10.312, "beta": 118.77}, "sites": [["Pa", "4i", 0.1966, 0, 0.3277], ["O", "4i", 0.2764, 0, 0.5793], ["I", "4i", 0.0421, 0, 0.3266], ["I", "4i", 0.3358, 0, 0.279], ["I", "4i", 0.3819, 0, 0.9374]], "relaxed_in": "r²SCAN+rVV10", "starting_structure": "a guess, made by putting other elements into another crystal's structure, and relaxing or resizing it with learned potentials"}, "ground_state": {"method": "r²SCAN+rVV10", "program": "our DFT code", "energy_above_hull_meV_per_atom": 0, "magnetic_order": "none"}, "run_times": {"this_property": ["Our DFT code, r²SCAN+rVV10 single point with Bader charges (10 atoms, 120 k-points): 37 s on 16 vCPUs (Intel Xeon)."]}}